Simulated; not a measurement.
{"property": "how strain changes a point defect's energies", "host": "3C-SiC", "formula": "SiC", "defect": "Cr on a site of Si", "symbol": "Cr_Si", "method": "Plane-wave PAW DFT, in a supercell of 256 sites with one k-point away from Γ, Gaussian smearing of 0.01 eV and no symmetry, at 0 K and without vibrations, dispersion or spin–orbit coupling. Each charge starts from its own lowest site, structure and spin, which a search of many sites, rebonded shapes and random moves had found in r²SCAN and HSE06, without strain. HSE06 relaxed the atoms to 0.005 eV/Å without strain, and to 0.01 at each strain of the series. DD-r²SCAN and r²SCAN each moved the atoms again, without strain. Each method has its own lattice and elastic constants, and its cutoff's middle is 390 eV in HSE06, 570 eV in DD-r²SCAN and 570 eV in r²SCAN. DD-r²SCAN is a dielectric-dependent global hybrid on r²SCAN, whose 15.3% of exact exchange is the inverse of r²SCAN's optical permittivity. G₀W₀ gives only the slope of the host's gap, on r²SCAN's orbitals and lattice and among 6×6×6 k-points. Each relaxed cell was searched for lower electronic states, with an open shell's net spin held. A strained one starts from the unstrained structure and magnetic order, so another form may come lower under strain. Dipoles come from the stress less the perfect supercell's, averaged over the defect's own symmetry. Charged formation energies have Kumagai and Oba's correction, with r²SCAN's static permittivity and its slope in the strain. Their dipoles take the band edge's own slope, in place of the program's estimated offset.", "known_error": "Against measurements, and as a share of their mean size, HSE06 missed the volumes of 12 dopants in Si, Ge, GaAs and diamond by 20% on average, the pressure shifts of 16 levels in Si, Ge, GaAs and InP by 19%, and the traceless dipoles of 6 defects in Si and diamond by 26%, with every clear sign right. Most of those levels' shifts are largely the band's own. No other host was checked, and so no oxide or nitride.", "definitions": "Strain and stress are positive in tension. The conventional cell's a lies along x and its b in the plane of x and y, and tensors are listed as xx, yy, zz, yz, xz and xy. The elastic dipole is minus the formation energy's slope in the strain, with the atoms' chemical potentials fixed. The relaxation volume is that energy's slope in the pressure, where 1 Å³ is 6.24 meV/GPa. It's the crystal's change of volume at a fixed number of sites. An atom's listed neighbours are only its nearest, and may leave out bonds that are over about a tenth longer. A charged defect's values depend on where its electrons go, and have the Fermi level tied to the valence band's top unless they name the conduction band. Where a strain splits either edge, dipoles and slopes take its mean, while the series takes the highest valence state and the lowest conduction one. Under biaxial strain the crystal is a film on the named plane with a free face, and under uniaxial stress a bar along the named direction with free sides, both by linear elasticity. Slopes are for the printed orientation under each equivalent plane or direction. The series takes at each sign the one that lowers the energy most, as if the defect could turn. Each charge is oriented and turned by itself, so the difference of two charges' printed slopes needn't be a level's.", "notes": [], "host_crystal": {"space_group": "F-43m", "a_b_c_Å": {"HSE06": [4.349, 4.349, 4.349], "DD-r²SCAN": [4.344, 4.344, 4.344], "r²SCAN": [4.357, 4.357, 4.357]}, "volume_per_atom_Å3": {"HSE06": 10.28, "DD-r²SCAN": 10.25, "r²SCAN": 10.34}, "bulk_modulus_GPa": {"HSE06": 232, "DD-r²SCAN": 235, "r²SCAN": 226}, "elastic_constants_in_HSE06_GPa": {"C11": 416, "C12": 140, "C44": 259}, "band_gap_eV": {"HSE06": 2.22, "DD-r²SCAN": 2.6, "r²SCAN": 1.72}, "gap_under_pressure_meV_per_GPa": {"HSE06": -2.6, "DD-r²SCAN": -1.9, "r²SCAN": -2.8, "G₀W₀": -0.7}, "dipole_to_add_per_unit_charge_for_the_conduction_band_in_HSE06_eV": [-0.6, -0.6, -0.6, 0.0, 0.0, 0.0]}, "states": [{"charge": 1, "net_spin_μB": 1, "structure_in_HSE06": {"point_group_within_0.04_Å": "-42m", "in_words": "One Cr has 4 C at 1.89 Å, and lies on a site of Si, which in the perfect crystal has 4 neighbours at a mean 1.88 Å. The largest moments, in μB, are 1.14 on Cr.", "nearest_atoms_Å": ["Cr 0.00 0.00 0.00", "C -1.11 1.08 -1.08", "C -1.11 -1.08 1.08", "C 1.11 1.08 1.08", "C 1.11 -1.08 -1.08"]}, "Bader_charges_and_volumes_in_HSE06": "Cr +1.48 e and 8.6 Å³; the perfect host's C -2.86 e and 16.3 Å³; the perfect host's Si +2.86 e and 4.3 Å³", "elastic_dipole_eV": {"HSE06": [2.4, 0.8, 0.8, 0.0, 0.0, 0.0], "DD-r²SCAN": [2.6, 1.0, 1.0, 0.0, 0.0, 0.0], "r²SCAN": [2.6, 1.5, 1.5, 0.0, 0.0, 0.0]}, "relaxation_volume_Å3": {"HSE06": 0.9, "DD-r²SCAN": 1.1, "r²SCAN": 1.3}, "relaxation_volume_with_the_Fermi_level_at_the_conduction_band_Å3": {"HSE06": 0.5, "DD-r²SCAN": 0.8, "r²SCAN": 0.9}, "slopes_of_the_formation_energy": {"meV_per_%_of_biaxial_strain": {"(0 0 1), (0 1 0)": {"HSE06": -27, "DD-r²SCAN": -30, "r²SCAN": -31}, "(1 0 0)": {"HSE06": 0, "DD-r²SCAN": -4, "r²SCAN": -12}}, "meV_per_%_of_strain_under_uniaxial_stress": {"[1 1 0], [1 -1 0], [1 0 -1], [1 0 1]": {"HSE06": -14, "DD-r²SCAN": -16, "r²SCAN": -17}, "[0 1 1], [0 1 -1]": {"HSE06": 0, "DD-r²SCAN": -2, "r²SCAN": -6}}}}, {"charge": 0, "net_spin_μB": 2, "structure_in_HSE06": {"point_group_within_0.04_Å": "-43m", "in_words": "One Cr has 4 C at 1.94 Å, and lies on a site of Si, which in the perfect crystal has 4 neighbours at a mean 1.88 Å. The largest moments, in μB, are 2.04 on Cr.", "nearest_atoms_Å": ["Cr 0.00 0.00 0.00", "C -1.12 -1.12 1.12", "C 1.12 1.12 1.12", "C -1.12 1.12 -1.12", "C 1.12 -1.12 -1.12"]}, "Bader_charges_and_volumes_in_HSE06": "Cr +1.45 e and 8.9 Å³", "elastic_dipole_eV": {"HSE06": [4.1, 4.1, 4.1, 0.0, 0.0, 0.0], "DD-r²SCAN": [4.3, 4.3, 4.3, 0.0, 0.0, 0.0], "r²SCAN": [4.1, 4.1, 4.1, 0.0, 0.0, 0.0]}, "relaxation_volume_Å3": {"HSE06": 2.8, "DD-r²SCAN": 2.9, "r²SCAN": 2.9}, "slopes_of_the_formation_energy": {"meV_per_%_of_biaxial_strain": {"(0 0 1), (0 1 0), (1 0 0)": {"HSE06": -55, "DD-r²SCAN": -58, "r²SCAN": -55}}, "meV_per_%_of_strain_under_uniaxial_stress": {"[1 1 0], [1 -1 0], [1 0 -1], [0 1 1], [0 1 -1], [1 0 1]": {"HSE06": -29, "DD-r²SCAN": -31, "r²SCAN": -29}}}}], "levels": [{"transition": "(+1/0)", "above_the_valence_band_eV": {"HSE06": 0.14, "DD-r²SCAN": 0.23, "r²SCAN": 0.07}, "growth_of_its_distance_from_the_valence_band_meV_per_GPa": {"HSE06": 12, "DD-r²SCAN": 12, "r²SCAN": 10}, "growth_of_its_distance_from_the_conduction_band_meV_per_GPa": {"HSE06": -14, "DD-r²SCAN": -14, "r²SCAN": -13}}], "agreement_of_the_methods": "Each of the defect's volumes and slopes has 3 methods. Of the 10 that aren't close to zero, they differ on the sign of 1 (the biaxial slope for the charge +1 on (1 0 0)), and their range is a median 14% of the largest size. They agree on the order of the charges' volumes.", "series_in_HSE06": {"hydrostatic_pressure": {"volume_change_%": [-1.5, 0.0, 1.5], "pressure_GPa": [3.59, 0.0, -3.38], "band_gap_eV": [2.214, 2.224, 2.232], "charge_+1": {"change_in_formation_energy_meV": [21, 0, -20], "the_same_at_the_conduction_band_meV": [11, 0, -12], "mean_distance_from_Cr_to_its_4_nearest_C_Å": [1.881, 1.89, 1.899]}, "charge_0": {"change_in_formation_energy_meV": [62, 0, -61], "mean_distance_from_Cr_to_its_4_nearest_C_Å": [1.932, 1.941, 1.951]}, "(+1/0)_above_the_valence_band_eV": [0.182, 0.14, 0.099]}, "biaxial_strain_on_(0 0 1)_unless_another_is_named": {"strain_%": [-2.0, -1.0, 0.0, 1.0, 2.0], "stress_GPa": [-9.89, -4.78, 0.0, 4.47, 8.65], "volume_change_per_unit_strain": 1.33, "band_gap_eV": [2.02, 2.123, 2.224, 2.052, 1.89], "rise_of_the_valence_top_beyond_its_mean_slope_meV": [89, 42, 0, 77, 153], "what_spin–orbit_coupling_would_add_to_that_rise_meV": [-1, -1, 0, -5, -6], "charge_+1": {"plane": ["(1 0 0)", "(1 0 0)", null, "(0 0 1)", "(0 0 1)"], "change_in_formation_energy_meV": [64, 36, 0, 44, 79], "the_same_at_the_conduction_band_meV": [-140, -65, 0, -127, -255], "mean_distance_from_Cr_to_its_4_nearest_C_Å": [1.876, 1.883, 1.89, 1.899, 1.907]}, "charge_0": {"change_in_formation_energy_meV": [94, 51, 0, -58, -121], "mean_distance_from_Cr_to_its_4_nearest_C_Å": [1.925, 1.933, 1.941, 1.95, 1.959]}, "(+1/0)_above_the_valence_band_eV": [0.171, 0.155, 0.14, 0.038, -0.06], "notes": ["At +2%, (+1/0) lies in the valence band, so the charge +1 isn't stable in the gap there, though the supercell holds it."]}, "uniaxial_stress_along_[1 1 0]_unless_another_is_named": {"strain_%": [-1.0, 0.0, 1.0], "stress_GPa": [-5.02, 0.0, 4.76], "volume_change_per_unit_strain": 0.7, "band_gap_eV": [2.122, 2.224, 2.128], "rise_of_the_valence_top_beyond_its_mean_slope_meV": [70, 0, 40], "what_spin–orbit_coupling_would_add_to_that_rise_meV": [-6, 0, -4], "charge_+1": {"direction": ["[0 1 1]", null, "[1 1 0]"], "change_in_formation_energy_meV": [65, 0, 22], "the_same_at_the_conduction_band_meV": [-36, 0, -73], "mean_distance_from_Cr_to_its_4_nearest_C_Å": [1.887, 1.89, 1.895]}, "charge_0": {"change_in_formation_energy_meV": [26, 0, -31], "mean_distance_from_Cr_to_its_4_nearest_C_Å": [1.937, 1.941, 1.946]}, "(+1/0)_above_the_valence_band_eV": [0.101, 0.14, 0.086]}}, "run_times": ["HSE06 relaxation and search for lower states of the perfect supercell, in the DFT code (256 atoms): 32 s on one H200.", "HSE06 relaxation and search for lower states, in the DFT code, 2 runs (256 atoms): 30 to 52 s each on one H100.", "HSE06 relaxations and searches for lower states under strain of the perfect supercell, in the DFT code, 4 runs (256 atoms): 44 to 83 s each on one H200.", "HSE06 relaxations and searches for lower states under strain of the perfect supercell, in the DFT code (256 atoms): 48 s on one H100.", "HSE06 relaxations and searches for lower states under strain, in the DFT code, 2 runs (256 atoms): 183 to 313 s each on one H100.", "DD-r²SCAN relaxation and search for lower states of the perfect supercell, in the DFT code (256 atoms): 44 s on one H200.", "DD-r²SCAN relaxation and search for lower states, in the DFT code, 2 runs (256 atoms): 49 to 88 s each on one H100.", "r²SCAN relaxation and search for lower states of the perfect supercell, in the DFT code (256 atoms): 160 s on 8 vCPUs (AMD EPYC).", "r²SCAN relaxation and search for lower states, in the DFT code, 2 runs (256 atoms): 369 to 978 s each on 8 vCPUs (Intel Xeon)."]}